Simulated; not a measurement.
{"material": "P4₂/nmc ZrO₂(101) on P-3m1 CaZn₂As₂(0001)", "family": "junctions of semiconductors and insulators", "design": {"substrate": "CaZn2As2", "film": "ZrO2 P4_2/nmc", "fit": 1}, "method": "One abrupt interface between two stoichiometric slabs in vacuum, at 0 K, with the film strained to the substrate. Indices are on the axes of each space group's standard setting. Each crystal was relaxed beforehand in r²SCAN+rVV10 in VASP. The learned potential PET-MAD ranked its faces and endings, and with D3 chose the arrangement, and but for magnetic metals and some other magnets set the film's thinning and inner displacements and each slab's far face, which DFT holds as they are. r²SCAN+rVV10 in our DFT code (PAW, 480 eV, dipole correction) relaxed up to 6 Å on each side of the interface, and the same atoms of each slab alone, for up to three pairs of endings. The values are those of the pair with the highest work of separation less the cost of its two cuts, which is the potential's less what the bare slabs gain in DFT. Band edges are those of the unstrained bulk crystals in HSE06, plus any spin–orbit shift from r²SCAN in VASP, lined up by the atoms' potentials in each slab's middle, and followed to the interface along any field there.", "check_against_measurements": {"summary": "The valence offsets were compared with published measurements on 103 pairs, whatever face was measured, and the conduction offsets on 40, many of them derived from measured gaps. They were 0.91 and 0.93 eV off (root mean square). Half of the valence offsets were within 0.38 eV, but 19 missed by over 1 eV, and the worst by 3.9 eV. Sorted afterwards, those with a face that is said to be made neutral by a partly filled plane, or with a warning of a field, did no better than predicting no change, and those with a gap of over 6 eV were about 1.2 eV off. The work and the dipole are unchecked. About a fifth of the library was added after this comparison: most of its magnets, ordered alloys and semimetals, every crystal of over 24 atoms, and those with Pr, Nd or a noble gas.", "properties": {"valence offset": {"bar": "missed, with a mean error in a change of 0.92 eV, against a bar of 0.35 and 1.76 for predicting no change", "least_change_taken_as_resolved": "0.95 eV"}, "conduction offset": {"bar": "missed, with a mean error in a change of 0.70 eV, against a bar of 0.35 and 1.42 for predicting no change", "least_change_taken_as_resolved": "0.95 eV"}}}, "warnings": ["Nothing tests how far the two crystals would react in time, or whether this interface could be grown. Other faces, endings or oxygen contents can give very different values."], "caution": "Some of these results are doubtful; see the notes after them.", "substrate": {"formula": "CaZn2As2", "space_group": "P-3m1", "lattice_lengths_A": [4.134, 4.134, 6.963], "face": "(0001)", "cells_in_the_ending": 1, "outer_planes_before_relaxing": "Zn, As at 0.8 Å, Ca at 2.6 Å", "on_the_relaxed_bare_face": "each element's outermost atom lies at a depth of 0.0 Å for Zn, 0.4 Å for As and 2.3 Å for Ca", "hse06_gap_eV": 1.21, "r2scan_rvv10_gap_without_spin_orbit_coupling_eV": 0.89, "spin_orbit_coupling_included": true, "bare_ionisation_energy_eV": 4.57, "bare_electron_affinity_eV": 3.35}, "film": {"formula": "ZrO2", "space_group": "P4_2/nmc", "lattice_lengths_A": [3.596, 3.596, 5.201], "face": "(101)", "cells_in_the_ending": 1, "outer_planes_before_relaxing": "O₂, Zr₂ at 0.9 Å, O₂ at 1.6 Å, O₂ at 3.1 Å", "on_the_relaxed_bare_face": "each element's outermost atom lies at a depth of 0.0 Å for O and 0.9 Å for Zr", "note": "The lattice lengths are the unstrained crystal's, and the bare levels the strained film's.", "hse06_gap_eV": 5.69, "r2scan_rvv10_gap_without_spin_orbit_coupling_eV": 4.58, "spin_orbit_coupling_included": true, "bare_ionisation_energy_eV": 8.36, "bare_electron_affinity_eV": 2.66}, "fit": "2 cells of ZrO₂(101) on 3 of CaZn₂As₂(0001), with [1-1-1] along [1-100], in 44.4 Å² and 144 atoms; the film is strained by −0.4% and −1.9% in the plane and +2.1% along its normal", "values": {"valence_offset_eV": -4.24, "conduction_offset_eV": 0.24, "work_of_separation_J_per_m2": 0.72, "shortest_distance_across_A": 2.03, "interface_dipole_eV": -0.45, "alignment": "straddling (type I), with the lower conduction edge in CaZn₂As₂ and the higher valence edge in CaZn₂As₂"}, "standard_errors": {}, "definitions": {"valence_offset_eV": "The film's valence edge less the substrate's.", "conduction_offset_eV": "The film's conduction edge less the substrate's.", "work_of_separation_J_per_m2": "The energy to part the interface into two relaxed slabs, with the film still strained.", "shortest_distance_across_A": "The shortest distance between an atom of the substrate and one of the film.", "interface_dipole_eV": "How far joining raises the film's levels against the substrate's, from where a common vacuum level puts them."}, "search": ["the learned potential PET-MAD, with D3's dispersion, relaxed 32 placings, and has a work of separation of 0.83 J/m² for this one", "CaZn₂As₂ ends, before relaxing and in one cell of its face, in Zn, As at 0.8 Å, Ca at 2.6 Å", "ZrO₂ ends, before relaxing and in one cell of its face, in O₂, Zr₂ at 0.9 Å, O₂ at 1.6 Å, O₂ at 3.1 Å"], "other_endings": [], "bonding": "shortest distance across 2.03 Å (O–Zn, the film's atom first); contacts within 1.17 times their covalent radii and 0.7 Å of both atoms' shortest: O–Zn 4.5 per nm² at 2.03–2.17 Å, Zr–As 2.3 per nm² at 3.02 Å", "structure": {"cell_A": [[0.0, 7.16, 0.0], [-6.2, -3.58, 0.0], [0.0, 0.0, 61.44]], "symbols": "Zn As Ca As Zn Zn As Ca As Zn Zn As Ca As Zn Zn As Ca As Zn Zn As Ca As Zn Zn As Ca As Zn Zn As Ca As Zn Zn As Ca As Zn Zn As Ca As Zn Zn As Ca As Zn Zn As Ca As Zn Zn As Ca As Zn O O Zr Zr O O O O Zr Zr O O O O Zr Zr O O O O Zr Zr O O O O Zr Zr O O O O Zr Zr O O O O Zr Zr O O O O Zr Zr O O O O Zr Zr O O O O Zr Zr O O O O Zr Zr O O O O Zr Zr O O O O Zr Zr O O O O Zr Zr O O", "substrate_atoms": 60, "positions_from_the_learned_potential_A": [[-2.07, 1.19, 6.96], [-4.14, 2.39, 7.33], [-4.13, 0.0, 9.27], [-2.07, 1.19, 11.07], [-4.13, 2.39, 11.84], [-2.07, 1.19, 13.65], [-4.13, 2.39, 14.42], [-4.13, -0.0, 16.23], [-2.07, 1.19, 18.03], [-4.13, 2.39, 18.8], [-2.07, 1.19, 20.61], [-4.13, 2.39, 21.39], [-4.13, -0.0, 23.19], [-2.07, 1.19, 24.99], [-4.13, 2.39, 25.76], [-2.07, 1.19, 27.58], [-4.13, 2.39, 28.32], [-4.2, 0.0, 30.17], [-2.06, 1.19, 31.67], [-4.0, 2.33, 32.56], [-4.13, -2.39, 6.96], [-0.0, 2.39, 7.33], [-6.2, -3.57, 9.27], [-4.13, -2.39, 11.07], [-6.2, -1.19, 11.84], [-4.13, -2.39, 13.65], [-6.2, -1.19, 14.42], [0.0, 0.0, 16.23], [-4.13, -2.39, 18.03], [-6.2, -1.19, 18.8], [-4.13, -2.39, 20.61], [-6.2, -1.19, 21.39], [0.0, 0.0, 23.19], [-4.13, -2.39, 24.99], [-6.2, -1.19, 25.76], [-4.13, -2.39, 27.58], [-0.0, 2.38, 28.33], [-6.18, 3.54, 30.15], [-4.12, 4.73, 32.05], [-0.07, 2.33, 32.56], [-6.2, 1.19, 6.96], [-2.07, -1.19, 7.33], [-2.06, 3.58, 9.27], [-0.0, 4.77, 11.07], [-2.07, 5.97, 11.84], [0.0, 4.77, 13.65], [-2.07, 5.97, 14.42], [-2.07, 3.58, 16.23], [0.0, 4.77, 18.03], [-2.07, 5.97, 18.8], [0.0, 4.77, 20.61], [-2.07, 5.97, 21.39], [-2.07, 3.58, 23.19], [0.0, 4.77, 24.99], [-2.07, 5.97, 25.76], [0.0, 4.77, 27.58], [-2.07, -1.19, 28.33], [-2.04, 3.63, 30.16], [-0.02, 4.82, 32.17], [-2.17, -1.04, 32.61], [-4.93, -1.38, 54.48], [-5.05, 2.46, 54.28], [-3.93, 0.56, 53.55], [-0.88, 5.96, 53.62], [-5.92, 0.39, 52.93], [-6.13, -2.87, 52.7], [-0.79, 5.8, 51.52], [-4.07, 0.76, 51.27], [-6.06, -2.97, 50.64], [-6.05, 0.61, 50.63], [-4.93, -1.34, 50.02], [-5.13, 2.58, 49.74], [-5.98, 0.47, 48.54], [-6.2, -2.73, 48.23], [-5.07, 2.48, 47.67], [-5.05, -1.13, 47.59], [-0.83, 5.87, 47.03], [-4.14, 0.88, 46.72], [-4.97, -1.27, 45.52], [-5.19, 2.7, 45.21], [-4.07, 0.74, 44.65], [-0.95, 6.08, 44.57], [-6.03, 0.56, 44.01], [-3.14, -0.86, 43.7], [-0.87, 5.95, 42.5], [-4.19, 0.96, 42.19], [-6.16, -2.78, 41.63], [-6.14, 0.77, 41.55], [-5.02, -1.18, 40.99], [-5.24, 2.78, 40.68], [-6.04, 0.68, 39.46], [-3.18, -0.72, 39.13], [-5.23, 2.67, 38.64], [-5.16, -1.0, 38.5], [-0.97, 6.01, 37.82], [-4.24, 1.17, 37.59], [-4.81, -1.08, 36.45], [-5.38, 3.14, 36.01], [-4.18, 0.89, 35.6], [-1.18, 6.14, 35.71], [-0.02, 4.4, 35.27], [-2.99, -0.65, 34.57], [-1.83, 0.41, 54.48], [-1.95, 4.25, 54.28], [-0.83, 2.35, 53.55], [-3.98, 4.17, 53.62], [-2.82, 2.18, 52.93], [-3.03, -1.08, 52.7], [-3.89, 4.01, 51.52], [-0.97, 2.55, 51.27], [-2.96, -1.18, 50.64], [-2.95, 2.4, 50.63], [-1.83, 0.45, 50.02], [-2.03, 4.37, 49.74], [-2.88, 2.26, 48.54], [-3.1, -0.94, 48.23], [-1.97, 4.27, 47.67], [-1.95, 0.66, 47.59], [-3.93, 4.08, 47.03], [-1.04, 2.67, 46.72], [-1.87, 0.52, 45.52], [-2.09, 4.49, 45.21], [-0.97, 2.53, 44.65], [-4.05, 4.29, 44.57], [-2.93, 2.35, 44.01], [-0.04, 0.93, 43.7], [-3.97, 4.16, 42.5], [-1.09, 2.75, 42.19], [-3.06, -0.99, 41.63], [-3.04, 2.56, 41.55], [-1.92, 0.61, 40.99], [-2.14, 4.57, 40.68], [-2.95, 2.44, 39.47], [-0.15, 0.99, 39.15], [-2.12, 4.42, 38.64], [-2.09, 0.87, 38.54], [-4.09, 4.29, 38.25], [-1.06, 2.88, 37.66], [-1.97, 0.83, 36.42], [-2.42, 4.55, 36.17], [-1.27, 2.74, 35.62], [-4.3, 4.58, 35.08], [-3.19, 2.54, 34.69], [-0.06, 1.62, 34.44]], "relaxed_positions_A": [[-2.07, 1.19, 6.96], [-4.14, 2.39, 7.33], [-4.13, 0.0, 9.27], [-2.07, 1.19, 11.07], [-4.13, 2.39, 11.84], [-2.07, 1.19, 13.65], [-4.13, 2.39, 14.42], [-4.13, 0.0, 16.23], [-2.07, 1.19, 18.03], [-4.13, 2.39, 18.8], [-2.07, 1.19, 20.61], [-4.13, 2.39, 21.39], [-4.13, 0.0, 23.19], [-2.07, 1.19, 24.99], [-4.13, 2.39, 25.76], [-2.07, 1.19, 27.58], [-4.13, 2.39, 28.34], [-4.17, -0.01, 30.14], [-2.06, 1.19, 31.72], [-4.02, 2.31, 32.56], [-4.13, -2.39, 6.96], [-0.0, 2.39, 7.33], [-6.2, -3.57, 9.27], [-4.13, -2.39, 11.07], [-6.2, -1.19, 11.84], [-4.13, -2.39, 13.65], [-6.2, -1.19, 14.42], [0.0, 0.0, 16.23], [-4.13, -2.39, 18.03], [-6.2, -1.19, 18.8], [-4.13, -2.39, 20.61], [-6.2, -1.19, 21.39], [0.0, 0.0, 23.19], [-4.13, -2.39, 24.99], [-6.2, -1.19, 25.76], [-4.13, -2.39, 27.58], [0.0, 2.38, 28.35], [-6.19, 3.54, 30.13], [-4.12, 4.72, 32.09], [-0.06, 2.32, 32.59], [-6.2, 1.19, 6.96], [-2.07, -1.19, 7.33], [-2.06, 3.58, 9.27], [-0.0, 4.77, 11.07], [-2.07, 5.97, 11.84], [0.0, 4.77, 13.65], [-2.07, 5.97, 14.42], [-2.07, 3.58, 16.23], [0.0, 4.77, 18.03], [-2.07, 5.97, 18.8], [0.0, 4.77, 20.61], [-2.07, 5.97, 21.39], [-2.07, 3.58, 23.19], [0.0, 4.77, 24.99], [-2.07, 5.97, 25.76], [0.0, 4.77, 27.58], [-2.07, -1.19, 28.34], [-2.04, 3.61, 30.14], [-0.03, 4.82, 32.24], [-2.18, -1.04, 32.63], [-4.93, -1.37, 54.5], [-5.04, 2.47, 54.29], [-3.92, 0.57, 53.56], [-0.88, 5.98, 53.63], [-5.91, 0.4, 52.94], [-6.12, -2.85, 52.71], [-0.78, 5.81, 51.54], [-4.06, 0.78, 51.28], [-6.05, -2.95, 50.65], [-6.04, 0.62, 50.64], [-4.92, -1.33, 50.04], [-5.12, 2.59, 49.75], [-5.97, 0.49, 48.55], [-6.19, -2.71, 48.25], [-5.06, 2.49, 47.68], [-5.04, -1.12, 47.6], [-0.82, 5.89, 47.05], [-4.13, 0.89, 46.73], [-4.97, -1.25, 45.53], [-5.18, 2.71, 45.23], [-4.06, 0.76, 44.66], [-0.94, 6.1, 44.58], [-6.02, 0.57, 44.03], [-3.13, -0.84, 43.71], [-0.86, 5.96, 42.51], [-4.18, 0.98, 42.21], [-6.16, -2.77, 41.64], [-6.14, 0.78, 41.56], [-5.02, -1.17, 41.01], [-5.23, 2.79, 40.69], [-6.05, 0.69, 39.48], [-3.17, -0.71, 39.18], [-5.21, 2.69, 38.63], [-5.14, -0.98, 38.5], [-0.97, 6.03, 37.86], [-4.23, 1.17, 37.62], [-4.79, -1.08, 36.48], [-5.37, 3.16, 36.08], [-4.16, 0.88, 35.61], [-1.16, 6.15, 35.71], [-0.0, 4.4, 35.34], [-3.0, -0.65, 34.6], [-1.82, 0.42, 54.5], [-1.94, 4.26, 54.29], [-0.82, 2.36, 53.56], [-3.98, 4.19, 53.63], [-2.81, 2.19, 52.94], [-3.02, -1.06, 52.71], [-3.88, 4.02, 51.54], [-0.96, 2.57, 51.28], [-2.95, -1.16, 50.65], [-2.94, 2.41, 50.64], [-1.82, 0.46, 50.04], [-2.02, 4.38, 49.75], [-2.87, 2.28, 48.55], [-3.09, -0.92, 48.25], [-1.96, 4.28, 47.68], [-1.94, 0.67, 47.6], [-3.92, 4.1, 47.05], [-1.03, 2.68, 46.73], [-1.87, 0.54, 45.53], [-2.08, 4.5, 45.23], [-0.96, 2.55, 44.66], [-4.04, 4.31, 44.58], [-2.92, 2.36, 44.03], [-0.03, 0.95, 43.71], [-3.96, 4.17, 42.51], [-1.08, 2.76, 42.21], [-3.06, -0.98, 41.64], [-3.04, 2.57, 41.56], [-1.91, 0.62, 41.01], [-2.13, 4.58, 40.69], [-2.94, 2.45, 39.49], [-0.14, 1.01, 39.18], [-2.11, 4.43, 38.63], [-2.07, 0.88, 38.55], [-4.07, 4.31, 38.27], [-1.07, 2.88, 37.68], [-1.97, 0.83, 36.44], [-2.41, 4.57, 36.21], [-1.26, 2.75, 35.63], [-4.28, 4.57, 35.1], [-3.18, 2.56, 34.74], [-0.05, 1.61, 34.49]], "largest_force_eV_per_A": 0.057}, "notes_on_the_results": {"warnings": ["The slab of ZrO₂ carries a field, by which its levels are put 0.12 eV lower at the interface than in its middle. The values are less sure for that."]}, "run_times": ["structure search with the learned potential PET-MAD and D3 (144 atoms): 294 s on 16 vCPUs (AMD EPYC).", "r²SCAN+rVV10 potentials and edges of a bulk crystal in our DFT code, 2 runs (5 to 6 atoms): 4 to 8 s each on 16 vCPUs (AMD EPYC, Intel Xeon).", "HSE06 band edges of a bulk crystal in our DFT code, 2 runs (5 to 6 atoms): 6 to 12 s each on 16 vCPUs (AMD EPYC, Intel Xeon).", "r²SCAN+rVV10 relaxation of a slab in our DFT code, 3 runs (60 to 144 atoms): 77 to 884 s each on 16 vCPUs (AMD EPYC, Intel Xeon).", "r²SCAN+rVV10 single point of a slab in our DFT code, 3 runs (60 to 144 atoms): 55 to 206 s each on 16 vCPUs (AMD EPYC, Intel Xeon)."]}